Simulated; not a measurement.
{"formula": "Fr2MgF4", "space_group": "I4/mmm", "property": "relaxed structure and formation energy", "method": {"name": "r²SCAN", "program": "dft", "known_error": "On oxides and halides in our tests, it missed measured formation enthalpies by 0.07 eV per atom and volumes by 1% on average."}, "notes": ["A learned potential took the relaxation's first steps, and DFT finished it. No distortion of lower symmetry was looked for, except any that an order of spins or orbitals brings, so the crystal may be unstable against one.", "The values with spin–orbit coupling rest on a further run, with no atom moved. All the others leave it out.", "The hull is built from a list of measured and predicted phases of these elements, in the same method. Most of those were relaxed by a learned potential and then loosely by DFT, which in a few left the potential's cell as it was.", "A label such as F1 counts that element's sites, in the structure's order.", "The formation energy is relative to bcc Fr (a calculated form, as the solid has never been made), hcp Mg and F₂ molecules.", "Rough estimates, from structures that learned potentials relaxed, put some other structures of this formula higher, and DFT didn't calculate them.", "Nearly all the compounds of Fr from which the hull is built are copies of like elements' compounds, so a missing competing phase is likelier than usual.", "Francium has no stable isotope, so this crystal is radioactive.", "The gap of a halide in r²SCAN is typically 25 to 35% too narrow, by our tests.", "With spin–orbit coupling a gap in r²SCAN is usually too narrow, so it needn't be nearer the real one than the gap without."], "values": {"formation_energy_eV_per_atom": -3.272, "energy_above_hull_meV_per_atom": 4, "band_gap_eV": 6.47, "gap_is_direct": false, "least_direct_gap_eV": 6.58, "density_g_per_cm3": 6.63, "volume_Å3_per_atom": 19.54, "magnetic_order": "none", "formation_energy_with_spin_orbit_eV_per_atom": -3.274, "band_gap_with_spin_orbit_eV": 6.23, "least_direct_gap_with_spin_orbit_eV": 6.23, "dimensions_of_bonding": 3, "is_polar": false, "nearest_neighbours_Å": {"Mg–F": 1.96, "Fr–F": 3.01}, "neighbours": {"Fr": "9 F (4 at 3.01, 4 at 3.12 and 1 at 3.39 Å)", "Mg": "6 F (2 at 1.96 and 4 at 2.12 Å) [MgF₆ octahedron]", "F1": "2 Mg at 2.12 Å (180° apart) and 4 Fr at 3.12 Å", "F2": "1 Mg at 1.96 Å and 5 Fr (4 at 3.01 and 1 at 3.39 Å)"}, "shortest_distances_of_other_pairs_Å": {"Fr–Mg": 3.77}, "lowest_mixture_of_other_formulas": [{"formula": "Fr4Mg3F10", "space_group": "Cmce", "share_of_atoms": 0.809, "formation_energy_eV_per_atom": -3.396, "structure_is_by_analogy": true}, {"formula": "FrF", "space_group": "Fm-3m", "share_of_atoms": 0.191, "formation_energy_eV_per_atom": -2.761, "structure_is_by_analogy": true}], "energy_above_that_mixture_meV_per_atom": 4}, "structure": {"cell": {"a": 4.232, "c": 15.275}, "sites": [["Fr", "4e", 0, 0, 0.3502], ["Mg", "2a", 0, 0, 0], ["F", "4c", 0, 0.5, 0], ["F", "4e", 0, 0, 0.128]], "relaxed_in": "r²SCAN", "before_relaxation": {"source": "a guess, made by putting other elements into another crystal's structure, with its cell estimated from like compounds, by learned potentials and a fit to DFT's volumes", "space_group": "I4/mmm", "cell": {"a": 4.26, "c": 15.063}, "sites": [["Fr", "4e", 0, 0, 0.35], ["Mg", "2a", 0, 0, 0], ["F", "4c", 0, 0.5, 0], ["F", "4e", 0, 0, 0.1335]]}}, "notes_on_the_results": {"notes": ["Through its 6 F, Mg shares corners with 4 Mg (Mg–F–Mg 180°). That count leaves out Fr.", "The relaxed crystal is itself among the listed phases, one built by analogy with a form of Cs₂CaF₄.", "No moments survive from a start with parallel spins.", "The band gap is indirect, from the zone-boundary point k = (0.5, 0.5, 0) to Γ. The least direct gap lies at Γ. Here k is in the reciprocal axes of the conventional cell."]}, "run_times": {"relaxation_and_ground_state": ["The learned potential PET-MAD, first guess at the structure, which DFT may not use (7 atoms): 13 s on 4 vCPUs (AMD EPYC).", "r²SCAN single point, 3 runs (7 atoms): from 5 s (75 k-points) to 15 s (400 k-points) on 4 vCPUs (Intel Xeon), summing to 35 s.", "r²SCAN relaxation (7 atoms, 64 k-points, 8 steps): 34 s on 4 vCPUs (Intel Xeon).", "r²SCAN single point with band energies, 2 runs (7 atoms, 64 k-points): 6 s (bands at 7 k-points) and 12 s (bands at 54 k-points) on 4 vCPUs (Intel Xeon).", "r²SCAN+SOC single point with band energies (7 atoms, 75 k-points, bands at 10 k-points): 32 s on 4 vCPUs (Intel Xeon).", "r²SCAN+SOC single point with band energies (7 atoms, 75 k-points, with a search for the band edges over many further k-points): 23 s on 16 vCPUs (Intel Xeon).", "Together these used 15 vCPU-minutes."]}}